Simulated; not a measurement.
{"formula": "Hf2Mn7", "space_group": "C2", "property": "orbital make-up of the electronic states", "method": {"name": "r²SCAN, with Löwdin's projections of the states", "program": "our DFT code", "known_error": "In our tests on 61 crystals, our DFT code and VASP agreed within 0.05 eV on a centre and 1 point on a share nine times in ten, but another choice of orbitals often changes a share by 10 to 60% of itself, and typically moves a centre by 0.1 eV, or by 0.3 for an early metal's d and 0.7 for a metal's p."}, "notes": ["Our DFT code projects the states on free atoms' orbitals, made orthogonal by Löwdin's method, and our own script averages over energy, so counts and shares are approximate.", "A shell's centre is the mean energy of the middle 80% of its filled states, over all its element's atoms, and its marks are the means around their 10% and 90% points. Its count includes its share of the bonds, so a formally empty shell has one too.", "Energies are from the Fermi level, and states are counted down to −12 eV, or −17 for Hf 5d. A shell may have gaps between its marks, so its centre is a mean and needn't be a level. Weight in a distant band can pull a mark far out, and the centre too.", "Densities of states are of both spins, and are converged to about 5%, except beside narrow peaks and in dips. Those at the Fermi level are averaged over about 0.1 eV, so beside a steep edge they take in its tail.", "The rest of the states lies in shells that aren't named, such as most elements' outer s, or in no orbital, as between the atoms. Most metals' empty p shells aren't projected on, so their neighbours' counts and shares take in part of that weight.", "These states are calculated without spin–orbit coupling, which would split Hf 5d.", "The remaining notes are on the crystal's structure and ground state.", "r²SCAN can give a metal moments that are too large, or that the real one lacks, and can choose the wrong order.", "r²SCAN's large moments on Mn made several metals' volumes over 5% too large in our tests."], "caution": "The crystal's structure or ground state is in some doubt; see the notes after the results.", "structure": {"cell": {"a": 8.704, "b": 5.041, "c": 13.088, "beta": 102.78}, "sites": [["Hf", "4c", 0.07, 0, 0.2081], ["Hf", "4c", 0.1533, 0.9932, 0.4565], ["Mn", "2a", 0, 0.6722, 0], ["Mn", "2b", 0, 0.5053, 0.5], ["Mn", "4c", 0.1108, 0.4859, 0.3351], ["Mn", "4c", 0.1106, 0.5144, 0.8376], ["Mn", "4c", 0.1364, 0.2385, 0.6642], ["Mn", "4c", 0.1414, 0.7477, 0.662], ["Mn", "4c", 0.1615, 0.1383, 0.9993], ["Mn", "4c", 0.2181, 0.511, 0.1619]], "relaxed_in": "r²SCAN", "starting_structure": "a guess, made by putting other elements into a known structure and scaling its cell"}, "values": {"filled_shells": {"Hf 5d": {"electrons_per_atom": 3.3, "centre_eV": -2.15, "lower_mark_eV": -4.6, "upper_mark_eV": -0.4}, "Mn 3d": {"electrons_per_atom": 5.6, "centre_eV": -3.08, "lower_mark_eV": -4.4, "upper_mark_eV": -1.0}}, "states_at_the_fermi_level_per_eV_per_atom": 0.79, "mean_states_per_eV_per_atom_in_ranges_from_the_fermi_level": {"−1.5 to 0 eV": 0.84, "−0.3 to 0 eV": 0.64, "0 to 0.3 eV": 1.16, "0 to 1.5 eV": 1.17}, "shares_at_the_fermi_level_percent": {"Mn 3d": 60, "Hf 5d": 25, "the rest": 15}, "states_at_the_fermi_level_per_eV_per_atom_of_its_element": {"Hf 5d": 0.89, "Mn 3d": 0.61}}, "ground_state": {"method": "r²SCAN", "program": "our DFT code", "energy_above_hull_meV_per_atom": 66, "magnetic_order": "antiferromagnetic", "kind_of_order_is_decided_in_this_method": false}, "notes_on_the_results": {"notes": ["Within 1.5 eV of the Fermi level the density of states, per eV and atom and averaged over about 0.1 eV, is highest (1.32) at +1.00 eV. Within 1.5 eV of the Fermi level it is lowest (0.63) at −0.15 eV.", "The remaining notes are on the crystal's structure and ground state.", "The crystal's relaxation began in space group R-3m with 18 atoms in the primitive cell, and didn't keep that symmetry.", "Another structure of this formula, one built by analogy with a form of Hf₂Co₇, in space group Fmm2, lies 55 meV per atom below the crystal.", "The magnetic order is undecided, since the lowest states are too close to rank with confidence."]}, "run_times": {"this_property": ["Our DFT code, r²SCAN single point with density of states (36 atoms, 105 k-points, 624-point k-mesh for the density of states, spin-polarised): 29 min on 16 vCPUs (Intel Xeon)."]}}